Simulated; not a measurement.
{"reaction": "MoH2Cp2 + Si(NH2)4 → MoH(NHSi(NH2)3)Cp2 + H2", "site": "Si(NH2)4 stands for an amino group. The surface is silicon nitride.", "what": "Exchange. It breaks Mo–H and H–N, and makes Mo–N and H–H.", "abbreviations": {"Cp": "cyclopentadienyl, C5H5"}, "about": "In area-selective deposition, unwanted growth often starts at a few sites or flaws of the surface that should stay bare. This is one first reaction at such a site, of a precursor, a fragment of one, an inhibitor, a co-reactant or a by-product. The second reactant is a small molecule that stands for one site of a surface, and its other groups only cap the bonds that would go on into the solid. It's free in the gas, so it lacks the solid's stiffness, crowding and neighbouring sites, and a cap that bends round and binds can set a value or a trend. Each molecule is taken as a monomer, though some dimerise, as many of Al's do. The entropies and rates are those of two free molecules, so they don't give a chance of sticking to a surface. The reaction was listed by rule, so the same pair may react faster in another way, and its molecules may never have been made. A complex may be held by a cap, and needn't be the lowest. Formulas show which atoms were joined at the start, and no multiple bonds.", "method": {"program": "PySCF 2.15.1, in Gaussian basis sets with density fitting. Elements beyond Kr have scalar-relativistic core potentials, and lighter ones no relativity.", "search": "The learned potential OrbMol-v2 searched each molecule's shapes, conformers and spins. It sought the path from random guesses with the bonds half made, and by drawing the free molecules together, and followed each saddle down on both sides. Isomers of one complex are taken to interconvert freely.", "structures": "The lowest few forms of each molecule and the lowest path's saddles were relaxed in ωB97X-D3(BJ), in def2-TZVP with def2-SVP on C and H. So were that path's intermediates, and the reactants' complex and the deepest one where the potential binds them by over 34 kJ/mol, in one whole spin. That functional also gave the harmonic vibrations (by finite differences), the dipoles, the Mayer bond orders and the Hirshfeld charges, whose free atoms are spherical, spin-restricted Hartree–Fock ones.", "energies": "Single points on those structures in def2-TZVPD, with no counterpoise correction. ωB97M-V is the main method, and each molecule has the spin that is lowest in it. Open shells are unrestricted, and so is a singlet saddle, pair's complex or molecule with a partly filled d shell, where ωB97X-D3(BJ) finds that lower. Those states were tested for stability only in that functional, from which the others start. The d⁰ molecules of Cr, Ru and Os were tested too, unless a doubt says otherwise, but are taken as open shells only where all four functionals prefer that by 8 kJ/mol or more, since exact exchange favours it. Other singlet molecules are restricted and untested. r²SCAN has no exact exchange, and usually puts barriers too low. Spin–orbit coupling is left out, but for the levels of free O, OH and halogen atoms, which are from separate first-order PBE0 runs in our DFT code.", "thermal_terms": "Ideal gases at 1 bar, of rigid rotors with unscaled harmonic vibrations, each in one conformer. The entropy of modes under about 100 cm⁻¹ is damped by Grimme's formula. All the methods share these terms.", "rates": "Transition-state theory from the free reactants over each saddle, with Eckart's tunnelling. That is in series with their meeting, as hard spheres 5 Å across, and with the products' parting, by detailed balance with such a meeting (or for a single product, with its falling apart at kT/h). They're forward rates, in the limit of high pressure, with any complex in a steady state. An error of 10 kJ/mol changes one eightfold at 300 °C. The shared entropies' error can be tenfold too, and isn't in the spread."}, "known_errors": ["Against measurements on small molecules, ωB97M-V missed three of our five marks. Its reaction enthalpies are off by 7 kJ/mol on average (8%) in 27 cases with no transition metal, which passed, and by 20 (24%) in 14 with one, which missed. Its 16 rates of abstraction are off threefold on average, which passed. Its 12 other rates are off twentyfold, and their changes between like cases by 106%, which missed. The worst are its only two of transition metals: Ti(NMe2)4 with NH3 is ten million times too slow, for no known reason, and Fe(CO)4 with H2, which changes spin, 20,000 times too fast. Its 20 activation energies are off by 7 kJ/mol (42%), which missed. In that order CCSD(T), which lacks that Ti case, is off by 6%, 16%, elevenfold, eightfold and 21%. Four more cases have no calculated rate. Nearly all the rates are of silanes and germanes, and none is of Mo, W, Ru, Rh or Ir, nor of an exchange between centres, a silylation, an addition to an oxo or a transfer of O.", "In 47 random cases with a rate, most of them small, a separate search from other random starts gave one over ten times higher in 1 (2%), by 300,000 times, and over ten times lower in 2.", "DFT refines only the potential's lowest saddle for a stage, unless that fails. ", "No site's model was checked against a measurement on a surface. So a small difference between two sites may be chance."], "molecules": {"MoH2Cp2": {"spin": "singlet", "reacting_bonds": ["Mo–H 1.67 Å, order 0.84"], "charges_e": ["Mo +0.35"], "dipole_D": 1.38, "symmetry_number": 2}, "Si(NH2)4": {"spin": "singlet", "reacting_bonds": ["H–N 1.01 Å, order 0.95"], "dipole_D": 0.01, "symmetry_number": 4}, "MoH(NHSi(NH2)3)Cp2": {"spin": "singlet", "reacting_bonds": ["Mo–N 2.09 Å, order 0.80"], "charges_e": ["Mo +0.49"], "dipole_D": 2.13, "symmetry_number": 1}, "H2": {"spin": "singlet", "reacting_bonds": ["H–H 0.76 Å, order 1.00"], "dipole_D": 0.0, "symmetry_number": 2}}, "reaction_enthalpy_at_298_K_kJ_mol": {"ωB97M-V": 57.6, "PW6B95-D3(BJ)": 51.1, "PBE0-D3(BJ)": 60.4, "r²SCAN-D4": 50.9, "range": "9.5 kJ/mol, 17% of their mean size", "signs": "agree"}, "of_which_zero_point_kJ_mol": -18.4, "reaction_entropy_at_298_K_J_mol_K": -44.1, "ωB97M-V_reaction_free_energy_at_1_bar_kJ_mol": {"100 °C": 74.8, "200 °C": 79.9, "300 °C": 84.8, "400 °C": 89.6}, "paths": [{"whole_spin": "singlet", "tries": 224, "path": "The lowest found. A lower one may exist.", "stages": [{"saddle_between": "the reactants' complex and the products' complex, by descents in DFT", "imaginary_mode_cm-1": "565i", "enthalpy_over_the_free_reactants_at_298_K_kJ_mol": {"ωB97M-V": 283.2, "PW6B95-D3(BJ)": 275.8, "PBE0-D3(BJ)": 273.2, "r²SCAN-D4": 266.3, "range": "16.9 kJ/mol, 6% of their mean size", "signs": "agree"}, "of_which_zero_point_kJ_mol": -5.9, "entropy_at_298_K_J_mol_K": -170.0, "parting": ["Mo–H 2.44 Å, order 0.79", "H–N 1.07 Å, order 0.76"], "forming": ["Mo–N 2.22 Å, order 0.47", "H–H 1.53 Å, order 0.23"], "other_bonds_between_the_two": ["Mo–H 2.42 Å, order 0.14"], "charge_on_the_first_reactants_atoms_e": -0.06, "structure_Å": "Mo 0.00 0.00 0.00; C -0.59 -2.00 0.73; H -1.17 -2.13 1.64; C 0.85 -1.92 0.68; H 1.53 -2.00 1.52; C 1.19 -1.82 -0.70; H 2.20 -1.75 -1.10; C 0.00 -1.90 -1.48; H -0.06 -1.77 -2.56; C -1.09 -2.02 -0.62; H -2.13 -2.01 -0.93; C 2.03 0.98 -0.59; H 2.87 0.39 -0.95; C 1.70 1.20 0.78; H 2.23 0.81 1.65; C 0.56 2.06 0.77; H 0.08 2.47 1.66; C 0.39 2.56 -0.59; H -0.41 3.23 -0.92; C 1.27 1.91 -1.41; H 1.28 1.94 -2.49; H -1.04 0.47 -2.16; H -0.14 0.02 1.65; N -4.86 1.15 0.93; H -5.47 1.02 0.13; H -4.91 2.09 1.30; Si -3.42 0.24 1.09; N -3.93 -1.36 0.74; H -3.31 -2.15 0.80; H -4.86 -1.60 1.05; N -2.11 0.69 0.00; H -2.11 0.55 -1.06; H -1.99 1.69 0.10; N -2.76 0.67 2.61; H -1.77 0.54 2.75; H -3.29 0.56 3.46"}]}], "rates": {"°C": [100, 200, 300, 400], "log10_rate_constant_cm3_per_molecule_and_s": {"ωB97M-V": [-55.0, -46.5, -41.0, -37.1], "PW6B95-D3(BJ)": [-53.9, -45.7, -40.3, -36.5], "PBE0-D3(BJ)": [-53.5, -45.4, -40.1, -36.3], "r²SCAN-D4": [-52.6, -44.6, -39.4, -35.8], "range": [2.4, 1.9, 1.6, 1.3]}, "ωB97M-V_log10_chance_per_collision": [-45.4, -37.0, -31.5, -27.6], "ωB97M-V_limited_at_300_°C_by": "a saddle", "ωB97M-V_tunnelling_factor_at_the_highest_saddle": [1.2, 1.1, 1.1, 1.1]}, "run_times": ["search over shapes, conformers and spins, with the learned potential OrbMol-v2, 3 runs (2 to 23 atoms): 12 to 127 s each on 4 vCPUs (AMD EPYC, Intel Xeon).", "ωB97X-D3(BJ) relaxations and vibrations, and single points in four functionals, in PySCF, 2 runs (13 to 23 atoms): 249 to 2,501 s each on 8 vCPUs (AMD EPYC).", "search over shapes, conformers and spins, with the learned potential OrbMol-v2 (34 atoms): 649 s on 16 vCPUs (AMD EPYC).", "ωB97X-D3(BJ) relaxations and vibrations, and single points in four functionals, in PySCF (34 atoms): 7,459 s on 32 vCPUs (AMD EPYC).", "ωB97X-D3(BJ) relaxations and vibrations, and single points in four functionals, in PySCF (2 atoms): 8 s on 4 vCPUs (AMD EPYC).", "search for a reaction's path, with the learned potential OrbMol-v2, 2 runs (36 atoms): 2,350 to 2,990 s each on 16 vCPUs (AMD EPYC).", "ωB97X-D3(BJ) saddle search and vibrations, and single points in four functionals, in PySCF (36 atoms): 15,353 s on 32 vCPUs (Intel Xeon)."]}